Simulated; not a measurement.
{"material": "Pbcm PbO(100) on Pnma GdGaO₃(110)", "family": "junctions of semiconductors and insulators", "design": {"substrate": "GdGaO3", "film": "PbO", "fit": 1}, "method": "One abrupt interface between two stoichiometric slabs in vacuum, at 0 K, with the film strained to the substrate. Indices are on the axes of each space group's standard setting. Each crystal was relaxed beforehand in r²SCAN+rVV10 in VASP. The learned potential PET-MAD ranked its faces and endings, and with D3 chose the arrangement, and but for magnetic metals and some other magnets set the film's thinning and inner displacements and each slab's far face, which DFT holds as they are. r²SCAN+rVV10 in our DFT code (PAW, 480 eV, dipole correction) relaxed up to 6 Å on each side of the interface, and the same atoms of each slab alone, for up to three pairs of endings. The values are those of the pair with the highest work of separation less the cost of its two cuts, which is the potential's less what the bare slabs gain in DFT. Band edges are those of the unstrained bulk crystals in HSE06, plus any spin–orbit shift from r²SCAN in VASP, lined up by the atoms' potentials in each slab's middle, and followed to the interface along any field there.", "check_against_measurements": {"summary": "The valence offsets were compared with published measurements on 103 pairs, whatever face was measured, and the conduction offsets on 40, many of them derived from measured gaps. They were 0.91 and 0.93 eV off (root mean square). Half of the valence offsets were within 0.38 eV, but 19 missed by over 1 eV, and the worst by 3.9 eV. Sorted afterwards, those with a face that is said to be made neutral by a partly filled plane, or with a warning of a field, did no better than predicting no change, and those with a gap of over 6 eV were about 1.2 eV off. The work and the dipole are unchecked. About a fifth of the library was added after this comparison: most of its magnets, ordered alloys and semimetals, every crystal of over 24 atoms, and those with Pr, Nd or a noble gas.", "properties": {"valence offset": {"bar": "missed, with a mean error in a change of 0.92 eV, against a bar of 0.35 and 1.76 for predicting no change", "least_change_taken_as_resolved": "0.95 eV"}, "conduction offset": {"bar": "missed, with a mean error in a change of 0.70 eV, against a bar of 0.35 and 1.42 for predicting no change", "least_change_taken_as_resolved": "0.95 eV"}}}, "known_limit": "Where our DFT code holds a lanthanide's 4f shell in the core, it uses pslibrary's PAW files with an added f projector. That projector was set by agreement with VASP, so a repeat in VASP isn't wholly independent.", "warnings": ["The 4f electrons of Gd are held in the core, as for a trivalent atom, by pslibrary's PAW files with an added f projector that was set by agreement with VASP.", "Nothing tests how far the two crystals would react in time, or whether this interface could be grown. Other faces, endings or oxygen contents can give very different values."], "caution": "Some of these results are doubtful; see the notes after them.", "substrate": {"formula": "GdGaO3", "space_group": "Pnma", "lattice_lengths_A": [5.528, 7.578, 5.285], "face": "(110)", "cells_in_the_ending": 1, "outer_planes_before_relaxing": "O₂, GdO at 0.5 Å, Ga₂ at 1.3 Å, GdO at 2.0 Å (the cut goes through a plane of GdO₄, and leaves it partly filled, with O₂)", "on_the_relaxed_bare_face": "each element's outermost atom lies at a depth of 0.0 Å for O, 0.4 Å for Gd and 1.2 Å for Ga", "hse06_gap_eV": 5.82, "r2scan_rvv10_gap_without_spin_orbit_coupling_eV": 4.77, "spin_orbit_coupling_included": true, "bare_ionisation_energy_eV": 7.89, "bare_electron_affinity_eV": 2.07}, "film": {"formula": "PbO", "space_group": "Pbcm", "lattice_lengths_A": [5.915, 5.502, 4.724], "face": "(100)", "cells_in_the_ending": 1, "outer_planes_before_relaxing": "Pb₂, O₂ at 0.6 Å, O₂ at 2.2 Å, Pb₂ at 2.7 Å", "on_the_relaxed_bare_face": "each element's outermost atom lies at a depth of 0.0 Å for Pb and 0.6 Å for O", "note": "The lattice lengths are the unstrained crystal's, and the bare levels the strained film's.", "hse06_gap_eV": 2.9, "r2scan_rvv10_gap_without_spin_orbit_coupling_eV": 2.45, "spin_orbit_coupling_included": true, "bare_ionisation_energy_eV": 5.43, "bare_electron_affinity_eV": 2.53}, "fit": "2 cells of PbO(100) on 1 of GdGaO₃(110), with [010] along [001], in 49.6 Å² and 154 atoms; the film is strained by −0.7% and −3.9% in the plane and +1.2% along its normal", "values": {"valence_offset_eV": 1.67, "conduction_offset_eV": -1.25, "work_of_separation_J_per_m2": 0.46, "shortest_distance_across_A": 2.23, "interface_dipole_eV": -0.79, "alignment": "straddling (type I), with the lower conduction edge in PbO and the higher valence edge in PbO"}, "standard_errors": {"work_of_separation_J_per_m2": 0.02, "valence_offset_eV": 0.14, "conduction_offset_eV": 0.14, "interface_dipole_eV": 0.46, "shortest_distance_across_A": 0.02}, "definitions": {"valence_offset_eV": "The film's valence edge less the substrate's.", "conduction_offset_eV": "The film's conduction edge less the substrate's.", "work_of_separation_J_per_m2": "The energy to part the interface into two relaxed slabs, with the film still strained.", "shortest_distance_across_A": "The shortest distance between an atom of the substrate and one of the film.", "interface_dipole_eV": "How far joining raises the film's levels against the substrate's, from where a common vacuum level puts them.", "standard_errors": "Rough allowances for tied endings, a field in a slab, charge in r²SCAN's bands or a semimetal's gap on the k-mesh. They aren't statistical, and leave out the method's own error."}, "search": ["the learned potential PET-MAD, with D3's dispersion, relaxed 32 placings of 2 pairs of endings, and has a work of separation of 0.52 J/m² for this one", "GdGaO₃ ends, before relaxing and in one cell of its face, in O₂, GdO at 0.5 Å, Ga₂ at 1.3 Å, GdO at 2.0 Å (the cut goes through a plane of GdO₄, and leaves it partly filled, with O₂)", "PbO ends, before relaxing and in one cell of its face, in Pb₂, O₂ at 0.6 Å, O₂ at 2.2 Å, Pb₂ at 2.7 Å", "the potential has no spin, and was given Y in place of Gd"], "other_endings": ["in the same DFT with GdGaO₃ ending in GdO, O at 0.4 Å, O at 0.7 Å, Ga₂ at 1.4 Å (the cut goes through a plane of Gd₂O₄, and leaves it partly filled, with GdO₂), which ranks 0.02 J/m² behind: valence offset +1.39 eV, conduction offset −1.54 eV, dipole +0.13 eV and work of separation 0.50 J/m², with a bare ionisation energy of 6.69 eV for GdGaO₃ and O–Gd nearest across (its joined cell's furthest atom, of O, moved 1.31 Å; less sure, for a rearranged joined cell)", "another pair of endings ties with the first, in this ranking or in the potential's alone, so its values could have come first"], "bonding": "shortest distance across 2.23 Å (O–Gd, the film's atom first); contacts within 1.17 times their covalent radii and 0.7 Å of both atoms' shortest: O–Gd 2.0 per nm² at 2.23 Å", "structure": {"cell_A": [[5.285, 0.0, 0.0], [0.0, 9.381, 0.0], [0.0, 0.0, 57.6]], "symbols": "O O Gd O Ga Ga O Gd O O O O Gd O Ga Ga O Gd O O O O Gd O Ga Ga O Gd O O O O Gd O Ga Ga O Gd O O O O Gd O Ga Ga O Gd O O O O Gd O Ga Ga O Gd O O O O Gd O Ga Ga O Gd O O O O Gd O Ga Ga O Gd O O O O Gd O Ga Ga O Gd O O Pb Pb O O O O Pb Pb Pb Pb O O O O Pb Pb Pb Pb O O O O Pb Pb Pb Pb O O O O Pb Pb Pb Pb O O O O Pb Pb Pb Pb O O O O Pb Pb Pb Pb O O O O Pb Pb Pb Pb O O O O Pb Pb", "substrate_atoms": 90, "positions_from_the_learned_potential_A": [[2.1, 7.2, 7.04], [4.51, 8.83, 7.45], [0.09, 6.83, 7.52], [4.22, 4.75, 7.59], [0.12, 3.78, 8.53], [2.88, 8.29, 8.25], [1.42, 2.53, 8.72], [0.03, 0.68, 9.09], [0.81, 5.4, 9.26], [3.77, 7.03, 9.46], [1.09, 8.1, 9.47], [3.12, 0.43, 9.5], [2.94, 5.0, 9.53], [4.21, 2.98, 9.81], [2.56, 2.05, 10.42], [0.09, 6.75, 10.54], [0.99, 1.09, 11.14], [2.56, 8.49, 11.32], [2.06, 3.7, 11.34], [4.28, 5.37, 11.55], [1.61, 6.45, 11.7], [4.73, 8.14, 11.77], [5.18, 3.31, 11.9], [3.65, 1.38, 12.05], [0.0, 0.39, 12.69], [2.64, 5.08, 12.69], [1.6, 8.81, 13.35], [0.09, 6.82, 13.53], [0.53, 2.02, 13.68], [3.69, 3.79, 13.8], [1.05, 4.75, 13.82], [3.17, 6.52, 13.94], [2.73, 1.72, 14.09], [4.24, 9.11, 14.26], [2.64, 8.15, 14.93], [0.0, 3.46, 14.93], [1.05, 7.18, 15.59], [2.55, 5.19, 15.76], [2.12, 0.39, 15.91], [4.24, 2.16, 16.04], [1.6, 3.12, 16.05], [4.76, 4.89, 16.18], [5.2, 0.09, 16.32], [3.69, 7.48, 16.5], [0.0, 6.52, 17.16], [2.64, 1.83, 17.16], [1.6, 5.55, 17.82], [0.09, 3.56, 18.0], [0.53, 8.14, 18.14], [3.69, 0.53, 18.27], [1.05, 1.49, 18.28], [3.17, 3.26, 18.41], [2.73, 7.84, 18.56], [4.24, 5.86, 18.73], [2.64, 4.89, 19.39], [0.0, 0.2, 19.39], [1.05, 3.92, 20.05], [2.55, 1.93, 20.23], [2.12, 6.52, 20.38], [4.24, 8.28, 20.5], [1.6, 9.24, 20.52], [4.76, 1.63, 20.64], [5.2, 6.21, 20.79], [3.69, 4.23, 20.96], [0.02, 3.26, 21.6], [2.65, 7.93, 21.65], [1.65, 2.27, 22.26], [0.11, 0.33, 22.4], [0.55, 4.89, 22.57], [3.67, 6.59, 22.66], [1.0, 7.66, 22.79], [3.24, 9.32, 23.0], [2.73, 4.54, 22.97], [4.3, 2.54, 23.16], [2.73, 1.6, 23.87], [5.19, 6.28, 23.83], [1.08, 0.68, 24.48], [2.38, 8.03, 24.78], [2.16, 3.21, 24.79], [4.16, 4.9, 24.83], [1.51, 6.0, 24.9], [4.49, 7.64, 25.13], [5.25, 2.98, 25.19], [3.9, 1.15, 25.65], [5.2, 9.27, 25.79], [2.44, 4.71, 26.02], [1.17, 8.36, 26.72], [0.02, 6.24, 26.94], [0.82, 4.16, 26.88], [3.2, 5.77, 27.28], [2.64, 4.02, 50.55], [5.24, 1.68, 50.56], [4.83, 4.03, 49.98], [3.05, 1.68, 49.98], [0.42, 1.68, 48.37], [2.18, 4.03, 48.37], [2.6, 1.68, 47.79], [5.28, 4.02, 47.79], [2.63, 4.01, 44.56], [5.22, 1.67, 44.56], [4.8, 4.02, 43.98], [3.05, 1.67, 43.98], [0.4, 1.67, 42.38], [2.16, 4.02, 42.38], [2.58, 1.68, 41.79], [5.27, 4.01, 41.79], [2.63, 4.01, 38.57], [5.22, 1.67, 38.58], [4.8, 4.02, 37.99], [3.05, 1.67, 37.99], [0.4, 1.67, 36.39], [2.16, 4.02, 36.39], [2.58, 1.68, 35.8], [5.27, 4.01, 35.8], [2.33, 4.04, 32.43], [5.0, 1.7, 32.39], [4.58, 4.25, 31.92], [2.9, 1.73, 31.77], [0.21, 1.74, 30.26], [1.89, 4.13, 30.27], [2.36, 1.69, 29.59], [5.02, 4.01, 29.64], [2.64, 8.71, 50.55], [5.24, 6.37, 50.56], [4.83, 8.72, 49.98], [3.05, 6.37, 49.98], [0.42, 6.37, 48.37], [2.18, 8.72, 48.37], [2.6, 6.37, 47.79], [5.28, 8.71, 47.79], [2.63, 8.7, 44.56], [5.22, 6.36, 44.56], [4.8, 8.71, 43.98], [3.05, 6.36, 43.98], [0.4, 6.36, 42.38], [2.16, 8.71, 42.38], [2.58, 6.37, 41.79], [5.27, 8.7, 41.79], [2.63, 8.7, 38.57], [5.22, 6.36, 38.58], [4.8, 8.71, 37.99], [3.05, 6.36, 37.99], [0.4, 6.36, 36.39], [2.16, 8.71, 36.39], [2.58, 6.37, 35.8], [5.27, 8.7, 35.8], [2.34, 8.75, 32.39], [4.78, 6.39, 32.82], [4.59, 8.53, 31.81], [2.66, 6.4, 32.2], [0.36, 6.44, 29.1], [1.9, 8.78, 30.25], [2.53, 6.36, 29.63], [5.05, 8.75, 29.59]], "relaxed_positions_A": [[2.1, 7.2, 7.04], [4.51, 8.83, 7.45], [0.09, 6.83, 7.52], [4.22, 4.75, 7.59], [0.12, 3.78, 8.53], [2.88, 8.29, 8.25], [1.42, 2.53, 8.72], [0.03, 0.68, 9.09], [0.81, 5.4, 9.26], [3.77, 7.03, 9.46], [1.09, 8.1, 9.47], [3.12, 0.43, 9.5], [2.94, 5.0, 9.53], [4.21, 2.98, 9.81], [2.56, 2.05, 10.42], [0.09, 6.75, 10.54], [0.99, 1.09, 11.14], [2.56, 8.49, 11.32], [2.06, 3.7, 11.34], [4.28, 5.37, 11.55], [1.61, 6.45, 11.7], [4.73, 8.14, 11.77], [5.18, 3.31, 11.9], [3.65, 1.38, 12.05], [0.0, 0.39, 12.69], [2.64, 5.08, 12.69], [1.6, 8.81, 13.35], [0.09, 6.82, 13.53], [0.53, 2.02, 13.68], [3.69, 3.79, 13.8], [1.05, 4.75, 13.82], [3.17, 6.52, 13.94], [2.73, 1.72, 14.09], [4.24, 9.11, 14.26], [2.64, 8.15, 14.93], [0.0, 3.46, 14.93], [1.05, 7.18, 15.59], [2.55, 5.19, 15.76], [2.12, 0.39, 15.91], [4.24, 2.16, 16.04], [1.6, 3.12, 16.05], [4.76, 4.89, 16.18], [5.2, 0.09, 16.32], [3.69, 7.48, 16.5], [0.0, 6.52, 17.16], [2.64, 1.83, 17.16], [1.6, 5.55, 17.82], [0.09, 3.56, 18.0], [0.53, 8.14, 18.14], [3.69, 0.53, 18.27], [1.05, 1.49, 18.28], [3.17, 3.26, 18.41], [2.73, 7.84, 18.56], [4.24, 5.86, 18.73], [2.64, 4.89, 19.39], [0.0, 0.2, 19.39], [1.05, 3.92, 20.05], [2.55, 1.93, 20.23], [2.12, 6.52, 20.38], [4.24, 8.28, 20.5], [1.6, 9.24, 20.52], [4.76, 1.63, 20.64], [5.2, 6.21, 20.79], [3.69, 4.23, 20.96], [0.0, 3.26, 21.61], [2.64, 7.93, 21.67], [1.61, 2.28, 22.3], [0.1, 0.32, 22.43], [0.51, 4.86, 22.6], [3.68, 6.61, 22.68], [1.02, 7.63, 22.78], [3.2, 9.34, 22.99], [2.72, 4.55, 23.0], [4.27, 2.54, 23.16], [2.72, 1.61, 23.9], [5.19, 6.28, 23.85], [1.1, 0.69, 24.53], [2.41, 8.01, 24.83], [2.2, 3.2, 24.85], [4.16, 4.93, 24.89], [1.51, 5.97, 24.88], [4.58, 7.68, 25.1], [5.26, 2.98, 25.22], [3.89, 1.12, 25.63], [5.23, 9.29, 25.84], [2.45, 4.74, 26.05], [1.18, 8.38, 26.79], [0.02, 6.27, 27.0], [0.85, 4.18, 26.92], [3.13, 5.94, 27.24], [2.48, 4.06, 50.52], [5.07, 1.72, 50.52], [4.66, 4.07, 49.94], [2.89, 1.72, 49.94], [0.25, 1.72, 48.34], [2.01, 4.07, 48.33], [2.43, 1.72, 47.76], [5.12, 4.06, 47.76], [2.46, 4.05, 44.53], [5.06, 1.71, 44.53], [4.64, 4.06, 43.94], [2.88, 1.71, 43.94], [0.24, 1.71, 42.34], [2.0, 4.06, 42.34], [2.42, 1.72, 41.75], [5.11, 4.05, 41.75], [2.46, 4.05, 38.54], [5.06, 1.71, 38.54], [4.64, 4.06, 37.95], [2.88, 1.71, 37.95], [0.24, 1.71, 36.35], [2.0, 4.06, 36.35], [2.42, 1.72, 35.76], [5.11, 4.05, 35.76], [2.3, 4.05, 32.44], [4.96, 1.72, 32.4], [4.56, 4.25, 31.91], [2.87, 1.73, 31.76], [0.18, 1.74, 30.27], [1.86, 4.12, 30.29], [2.33, 1.71, 29.6], [5.0, 4.02, 29.65], [2.48, 8.75, 50.52], [5.07, 6.41, 50.52], [4.66, 8.76, 49.94], [2.89, 6.41, 49.94], [0.25, 6.41, 48.34], [2.01, 8.76, 48.33], [2.43, 6.41, 47.76], [5.12, 8.75, 47.76], [2.46, 8.74, 44.53], [5.06, 6.4, 44.53], [4.64, 8.75, 43.94], [2.88, 6.4, 43.94], [0.24, 6.4, 42.34], [2.0, 8.75, 42.34], [2.42, 6.41, 41.75], [5.11, 8.74, 41.75], [2.46, 8.74, 38.54], [5.06, 6.4, 38.54], [4.64, 8.75, 37.95], [2.88, 6.4, 37.95], [0.24, 6.4, 36.35], [2.0, 8.75, 36.35], [2.42, 6.41, 35.76], [5.11, 8.74, 35.76], [2.31, 8.77, 32.41], [4.75, 6.41, 32.8], [4.55, 8.55, 31.81], [2.61, 6.41, 32.21], [0.33, 6.44, 29.2], [1.86, 8.79, 30.26], [2.51, 6.38, 29.67], [5.02, 8.77, 29.6]], "largest_force_eV_per_A": 0.019}, "notes_on_the_results": {"warnings": ["GdGaO₃'s bare levels, and so the dipole, are those of its partly filled plane, and may be far from a real surface's. So may the line-up, where the crystals hardly bond."]}, "run_times": ["structure search with the learned potential PET-MAD and D3 (154 atoms): 344 s on 16 vCPUs (AMD EPYC).", "r²SCAN+rVV10 potentials and edges of a bulk crystal in our DFT code (20 atoms): 6 s on 16 vCPUs (AMD EPYC).", "HSE06 band edges of a bulk crystal in our DFT code (20 atoms): 21 s on 60 vCPUs (AMD EPYC).", "r²SCAN+rVV10 potentials and edges of a bulk crystal in our DFT code (8 atoms): 3 s on 16 vCPUs (AMD EPYC).", "HSE06 band edges of a bulk crystal in our DFT code (8 atoms): 5 s on 16 vCPUs (AMD EPYC).", "r²SCAN+rVV10 relaxation of a slab in our DFT code, 4 runs (90 to 154 atoms): 263 to 3,332 s each on 16 vCPUs (AMD EPYC).", "r²SCAN+rVV10 single point of a slab in our DFT code, 4 runs (90 to 154 atoms): 85 to 797 s each on 16 vCPUs (AMD EPYC, Intel Xeon).", "r²SCAN+rVV10 relaxation of a slab in our DFT code (64 atoms): 69 s on 16 vCPUs (AMD EPYC).", "r²SCAN+rVV10 single point of a slab in our DFT code (64 atoms): 73 s on 16 vCPUs (Intel Xeon)."]}